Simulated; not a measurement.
{"formula": "Al4GeS4", "space_group": "Pa-3", "property": "band gap", "method": {"name": "HSE06, without phonons or spin–orbit coupling, but for the values that name the coupling", "program": "dft", "known_error": "In our tests on 150 semiconductors to which it gave 1 to 4 eV, HSE06 missed the measured gap by 0.3 eV on average, and was up to about 1 eV too narrow in ionic ones."}, "notes": ["HSE06's band edges were sought on its k-mesh, at points where the ground state's bands lie at or near their edges, and where its own levels pointed to a narrower gap. So a place that symmetry doesn't fix is usually taken from those bands, and is only rough.", "Coordinates of k are in the reciprocal axes of the conventional cell."], "structure": {"cell": {"a": 11.526}, "sites": [["Al", "8c", 0.2213, 0.2213, 0.2213], ["Al", "24d", 0.0384, 0.5691, 0.7227], ["Ge", "8c", 0.0982, 0.0982, 0.0982], ["S", "8c", 0.4158, 0.4158, 0.4158], ["S", "24d", 0.0883, 0.7492, 0.159]], "relaxed_in": "r²SCAN", "starting_structure": "a guess, made by putting other elements into another crystal's structure, and relaxing or resizing it with learned potentials"}, "values": {"band_gap_eV": 3.55, "gap_type": "indirect", "valence_top_at": "Γ", "conduction_bottom_at": "near k = (0.33, 0, 0)", "least_direct_gap_eV": 3.62, "least_direct_gap_at": "near k = (0.29, 0, 0)", "band_gap_with_spin_orbit_eV": 3.52}, "ground_state": {"method": "r²SCAN", "program": "dft", "energy_above_hull_meV_per_atom": 0, "band_gap_eV": 3.17, "magnetic_order": "none"}, "notes_on_the_results": {"notes": ["At their nearest, the two edges' k-points lie 0.18 Å⁻¹ apart.", "The gap with spin–orbit coupling is HSE06's, less the 0.03 eV that the coupling takes from the gap in r²SCAN on this structure."]}, "run_times": {"this_property": ["HSE06 single point with band energies (72 atoms, 4 k-points, bands at 4 k-points): 39 s on 32 vCPUs (AMD EPYC).", "r²SCAN+SOC single point with band energies (72 atoms, 2×2×2 k-mesh, with a search for the band edges over many further k-points): 73 s on 16 vCPUs (AMD EPYC).", "Together these used 40 vCPU-minutes.", "Of these, the runs added for a study of the band edges with spin–orbit coupling (methods run: r²SCAN+SOC) used 19 vCPU-minutes.", "A calculation may also rest on runs that weren't added for it."]}}